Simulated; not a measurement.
{"material": "Pa-3 MgSe₂(100) on Fm-3m SrTe(100)", "family": "junctions of semiconductors and insulators", "design": {"substrate": "SrTe", "film": "MgSe2", "fit": 1}, "method": "One abrupt interface between two stoichiometric slabs in vacuum, at 0 K, with the film strained to the substrate. Indices are on the axes of each space group's standard setting. Each crystal was relaxed beforehand in r²SCAN+rVV10 in VASP. The learned potential PET-MAD ranked its faces and endings, and with D3 chose the arrangement, and but for magnetic metals and some other magnets set the film's thinning and inner displacements and each slab's far face, which DFT holds as they are. r²SCAN+rVV10 in our DFT code (PAW, 480 eV, dipole correction) relaxed up to 6 Å on each side of the interface, and the same atoms of each slab alone, for up to three pairs of endings. The values are those of the pair with the highest work of separation less the cost of its two cuts, which is the potential's less what the bare slabs gain in DFT. Band edges are those of the unstrained bulk crystals in HSE06, plus any spin–orbit shift from r²SCAN in VASP, lined up by the atoms' potentials in each slab's middle, and followed to the interface along any field there.", "check_against_measurements": {"summary": "The valence offsets were compared with published measurements on 103 pairs, whatever face was measured, and the conduction offsets on 40, many of them derived from measured gaps. They were 0.91 and 0.93 eV off (root mean square). Half of the valence offsets were within 0.38 eV, but 19 missed by over 1 eV, and the worst by 3.9 eV. Sorted afterwards, those with a face that is said to be made neutral by a partly filled plane, or with a warning of a field, did no better than predicting no change, and those with a gap of over 6 eV were about 1.2 eV off. The work and the dipole are unchecked. About a fifth of the library was added after this comparison: most of its magnets, ordered alloys and semimetals, every crystal of over 24 atoms, and those with Pr, Nd or a noble gas.", "properties": {"valence offset": {"bar": "missed, with a mean error in a change of 0.92 eV, against a bar of 0.35 and 1.76 for predicting no change", "least_change_taken_as_resolved": "0.95 eV"}, "conduction offset": {"bar": "missed, with a mean error in a change of 0.70 eV, against a bar of 0.35 and 1.42 for predicting no change", "least_change_taken_as_resolved": "0.95 eV"}}}, "known_limit": "Our DFT code often warns that a k-mesh, which is shifted off Γ, lacks the crystal's symmetry. For 107 bulk crystals with that warning, the HSE06 gaps were within 0.1 eV of VASP's. Its effect on the slabs is untested.", "warnings": ["Nothing tests how far the two crystals would react in time, or whether this interface could be grown. Other faces, endings or oxygen contents can give very different values."], "substrate": {"formula": "SrTe", "space_group": "Fm-3m", "lattice_lengths_A": [6.679, 6.679, 6.679], "face": "(100)", "cells_in_the_ending": 1, "outer_planes_before_relaxing": "SrTe, SrTe at 3.3 Å", "on_the_relaxed_bare_face": "each element's outermost atom lies at a depth of 0.0 Å for Te and 0.1 Å for Sr", "hse06_gap_eV": 2.2, "r2scan_rvv10_gap_without_spin_orbit_coupling_eV": 2.1, "spin_orbit_coupling_included": true, "bare_ionisation_energy_eV": 4.61, "bare_electron_affinity_eV": 2.42}, "film": {"formula": "MgSe2", "space_group": "Pa-3", "lattice_lengths_A": [6.441, 6.441, 6.441], "face": "(100)", "cells_in_the_ending": 1, "outer_planes_before_relaxing": "Se₂, Mg₂ at 0.7 Å, Se₂ at 1.4 Å", "on_the_relaxed_bare_face": "each element's outermost atom lies at a depth of 0.0 Å for Se and 0.9 Å for Mg", "note": "The lattice lengths are the unstrained crystal's, and the bare levels the strained film's.", "hse06_gap_eV": 2.67, "r2scan_rvv10_gap_without_spin_orbit_coupling_eV": 2.09, "spin_orbit_coupling_included": true, "bare_ionisation_energy_eV": 5.95, "bare_electron_affinity_eV": 3.29}, "fit": "1 cell of MgSe₂(100) on 2 of SrTe(100), with [001] along [001], in 44.6 Å² and 60 atoms; the film is strained by +3.7% and +3.7% in the plane and −1.9% along its normal", "values": {"valence_offset_eV": -0.06, "conduction_offset_eV": 0.41, "work_of_separation_J_per_m2": 0.74, "shortest_distance_across_A": 3.01, "interface_dipole_eV": 1.27, "alignment": "between types I and II, as the two valence edges are nearly level"}, "standard_errors": {}, "definitions": {"valence_offset_eV": "The film's valence edge less the substrate's.", "conduction_offset_eV": "The film's conduction edge less the substrate's.", "work_of_separation_J_per_m2": "The energy to part the interface into two relaxed slabs, with the film still strained.", "shortest_distance_across_A": "The shortest distance between an atom of the substrate and one of the film.", "interface_dipole_eV": "How far joining raises the film's levels against the substrate's, from where a common vacuum level puts them."}, "search": ["the learned potential PET-MAD, with D3's dispersion, relaxed 32 placings, and has a work of separation of 0.74 J/m² for this one", "SrTe ends, before relaxing and in one cell of its face, in SrTe, SrTe at 3.3 Å", "MgSe₂ ends, before relaxing and in one cell of its face, in Se₂, Mg₂ at 0.7 Å, Se₂ at 1.4 Å"], "other_endings": [], "bonding": "shortest distance across 3.01 Å (Se–Sr, the film's atom first); contacts within 1.17 times their covalent radii and 0.7 Å of both atoms' shortest: Se–Sr 4.5 per nm² at 3.01 Å, Mg–Te 4.5 per nm² at 3.21 Å", "structure": {"cell_A": [[4.723, 4.723, 0.0], [-4.723, 4.723, 0.0], [0.0, 0.0, 50.4]], "symbols": "Sr Te Sr Te Sr Te Sr Te Sr Te Sr Te Sr Te Sr Te Sr Te Sr Te Sr Te Sr Te Se Se Mg Mg Se Se Se Se Mg Mg Se Se Se Se Mg Mg Se Se Se Se Mg Mg Se Se Se Se Mg Mg Se Se Se Se Mg Mg Se Se", "substrate_atoms": 24, "positions_from_the_learned_potential_A": [[-2.36, 7.09, 7.08], [-4.72, 4.73, 6.96], [-4.72, 4.73, 10.3], [2.36, 2.37, 10.34], [2.36, 2.36, 13.65], [-4.72, 4.72, 13.65], [0.0, 0.0, 16.99], [2.36, 2.36, 16.99], [-2.36, 7.08, 20.36], [4.71, 4.74, 20.27], [4.71, 4.72, 23.55], [-2.33, 7.06, 23.72], [-2.36, 2.36, 7.08], [0.0, 4.73, 6.96], [0.01, 4.73, 10.3], [-2.36, 2.37, 10.34], [-2.36, 2.36, 13.65], [0.0, 4.72, 13.65], [0.0, 4.72, 16.99], [2.36, 7.08, 16.99], [2.35, 7.1, 20.36], [0.01, 4.72, 20.27], [-0.02, 4.73, 23.55], [-2.4, 2.41, 23.72], [-1.53, 6.88, 43.43], [-2.59, 3.23, 43.44], [-0.37, 4.58, 42.56], [-0.18, 9.1, 42.56], [1.12, 2.15, 42.21], [2.12, 5.88, 42.22], [-0.32, 8.14, 40.16], [-1.33, 4.43, 40.17], [2.06, 6.77, 39.6], [2.01, 2.1, 39.6], [-0.3, 0.72, 38.9], [0.69, 4.45, 38.9], [-1.67, 6.82, 37.07], [-2.66, 3.08, 37.07], [-0.31, 4.45, 36.4], [4.42, 4.45, 36.4], [1.06, 2.09, 35.74], [2.05, 5.82, 35.74], [-0.31, 8.18, 33.91], [-1.3, 4.45, 33.91], [2.05, 6.82, 33.25], [2.06, 2.09, 33.24], [-0.3, 0.72, 32.58], [0.69, 4.45, 32.58], [-1.66, 6.82, 30.77], [-2.65, 3.09, 30.77], [-0.32, 4.45, 30.11], [4.42, 4.44, 30.11], [1.08, 2.06, 29.43], [2.04, 5.83, 29.43], [-0.26, 8.15, 27.56], [-1.32, 4.49, 27.56], [2.09, 6.82, 26.93], [2.07, 2.11, 26.92], [-0.3, 0.8, 26.42], [0.78, 4.45, 26.42]], "relaxed_positions_A": [[-2.36, 7.09, 7.08], [-4.72, 4.73, 6.96], [-4.72, 4.73, 10.3], [2.36, 2.37, 10.34], [2.36, 2.36, 13.65], [-4.72, 4.72, 13.65], [0.0, 0.0, 16.99], [2.36, 2.36, 16.99], [-2.36, 7.08, 20.34], [4.71, 4.74, 20.28], [4.7, 4.71, 23.55], [-2.33, 7.06, 23.74], [-2.36, 2.36, 7.08], [0.0, 4.73, 6.96], [0.01, 4.73, 10.3], [-2.36, 2.37, 10.34], [-2.36, 2.36, 13.65], [0.0, 4.72, 13.65], [0.0, 4.72, 16.99], [2.36, 7.08, 16.99], [2.35, 7.09, 20.34], [0.01, 4.72, 20.28], [-0.02, 4.72, 23.55], [-2.4, 2.41, 23.74], [-1.53, 6.88, 43.46], [-2.58, 3.23, 43.47], [-0.37, 4.57, 42.59], [-0.18, 9.09, 42.58], [1.12, 2.14, 42.23], [2.13, 5.88, 42.24], [-0.32, 8.14, 40.19], [-1.33, 4.43, 40.19], [2.07, 6.77, 39.62], [2.01, 2.09, 39.63], [-0.3, 0.72, 38.92], [0.69, 4.45, 38.92], [-1.67, 6.81, 37.09], [-2.66, 3.08, 37.09], [-0.3, 4.45, 36.42], [4.42, 4.45, 36.43], [1.06, 2.09, 35.76], [2.06, 5.81, 35.76], [-0.31, 8.18, 33.93], [-1.3, 4.45, 33.93], [2.06, 6.81, 33.27], [2.06, 2.09, 33.27], [-0.3, 0.72, 32.6], [0.69, 4.45, 32.6], [-1.66, 6.81, 30.79], [-2.66, 3.08, 30.79], [-0.32, 4.45, 30.11], [4.42, 4.44, 30.11], [1.09, 2.07, 29.44], [2.05, 5.83, 29.44], [-0.26, 8.15, 27.57], [-1.32, 4.49, 27.57], [2.1, 6.83, 26.93], [2.08, 2.12, 26.93], [-0.28, 0.81, 26.44], [0.78, 4.46, 26.44]], "largest_force_eV_per_A": 0.033}, "run_times": ["structure search with the learned potential PET-MAD and D3 (60 atoms): 133 s on 16 vCPUs (AMD EPYC).", "r²SCAN+rVV10 potentials and edges of a bulk crystal in our DFT code, 2 runs (2 to 12 atoms): 7 to 12 s each on 16 vCPUs (AMD EPYC, Intel Xeon).", "HSE06 band edges of a bulk crystal in our DFT code, 2 runs (2 to 12 atoms): 7 to 14 s each on 16 vCPUs (AMD EPYC).", "r²SCAN+rVV10 relaxation of a slab in our DFT code, 3 runs (24 to 60 atoms): 34 to 168 s each on 16 vCPUs (AMD EPYC, Intel Xeon).", "r²SCAN+rVV10 single point of a slab in our DFT code, 3 runs (24 to 60 atoms): 22 to 59 s each on 16 vCPUs (AMD EPYC, Intel Xeon)."]}